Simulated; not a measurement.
{"material": "Fm-3m Ag(100) on P4₂/m PdS(001)", "family": "metals on semiconductors and insulators", "design": {"substrate": "PdS", "film": "Ag", "fit": 1}, "method": "One abrupt interface between two stoichiometric slabs in vacuum, at 0 K, with the film strained to the substrate. Indices are on the axes of each space group's standard setting. Each crystal was relaxed beforehand in r²SCAN+rVV10 in VASP. The learned potential PET-MAD ranked its faces and endings, and with D3 chose the arrangement, and but for magnetic metals and some other magnets set the film's thinning and inner displacements and each slab's far face, which DFT holds as they are. r²SCAN+rVV10 in our DFT code (PAW, 480 eV, dipole correction) relaxed up to 6 Å on each side of the interface, and the same atoms of each slab alone, for up to three pairs of endings. The values are those of the pair with the highest work of separation less the cost of its two cuts, which is the potential's less what the bare slabs gain in DFT. Band edges are those of the unstrained bulk crystals in HSE06, plus any spin–orbit shift from r²SCAN in VASP, lined up by the atoms' potentials in each slab's middle, and followed to the interface along any field there.", "check_against_measurements": {"summary": "The barriers were compared with published measurements on 249 pairs, whatever face was measured and with a pair's two barriers related by its measured gap, and were 0.45 eV off for electrons and 0.53 for holes (root mean square), with the largest misses on wide gaps. Their differences between two substrates under one metal beat predicting none, though for electrons only narrowly without the gaps of over 5 eV, but those between two metals on one substrate didn't: they were 0.44 eV off against 0.38, though 70% of those measured at 0.2 eV or more had the right sign. The works were compared with those of 62 pairs, mostly from liquid drops on ceramics or glass and then raised by 28% (the median by which the solid metals' calculated surface energies exceed their liquids' measured surface tensions), and were 0.76 J/m² too high on average, most of all on nitrides, SiC and diamond, and their differences were worse than predicting none (1.04 against 0.54 J/m²). The dipole is unchecked. Where two metals' barriers were calculated to differ by 0.65 eV or more, the measured difference was typically a third of that, so a ranking of metals is the calculation's, and may not hold in real contacts. The 25 electron barriers that were calculated at 0.6 eV or less, with 1.5 eV or more for holes, were 0.5 eV too low on average. About a fifth of the library was added after this comparison: most of its magnets, ordered alloys and semimetals, every crystal of over 24 atoms, and those with Pr, Nd or a noble gas. Eleven electron barriers with those metals, seven of them Cr's, were then 0.77 eV off, or 0.43 without Cr on BN, which was 2.2 eV too low. Three more were stopped unfinished.", "properties": {"electron barrier": {"bar": "missed, with an error in a change of substrate of 0.63 eV, against a bar of 0.40 and 1.31 for predicting no change", "least_change_taken_as_resolved": "0.65 eV"}, "hole barrier": {"bar": "missed, with an error in a change of substrate of 0.80 eV, against a bar of 0.40 and 1.71 for predicting no change", "least_change_taken_as_resolved": "0.8 eV"}}, "failed": {"a barrier's change between two metals on one substrate": "an error of 0.44 eV, against a bar of 0.40 and 0.38 for predicting no change", "work of separation": "an error in a change of 1.04 J/m², against a bar of 0.45 and 0.54 for predicting no change"}}, "known_limit": "Against measurements of liquid metals on crystals with a gap, this method's works of separation did worse than predicting no change. They are those of ideal, clean faces, and can be many times the measured ones, above all on diamond, SiC and nitrides.", "warnings": ["Nothing tests how far the two crystals would react in time, or whether this interface could be grown. Other faces, endings or oxygen contents can give very different values."], "caution": "Some of these results are doubtful; see the notes after them.", "substrate": {"formula": "PdS", "space_group": "P4_2/m", "lattice_lengths_A": [6.448, 6.448, 6.615], "face": "(001)", "cells_in_the_ending": 2, "outer_planes_before_relaxing": "Pd₃, Pd₂S₈ at 1.7 Å", "on_the_relaxed_bare_face": "each element's outermost atom lies at a depth of 0.0 Å for Pd and 0.3 Å for S", "hse06_gap_eV": 0.88, "r2scan_rvv10_gap_without_spin_orbit_coupling_eV": 0.17, "spin_orbit_coupling_included": true, "bare_ionisation_energy_eV": 6.24, "bare_electron_affinity_eV": 5.36}, "film": {"formula": "Ag", "space_group": "Fm-3m", "lattice_lengths_A": [4.083, 4.083, 4.083], "face": "(100)", "cells_in_the_ending": 1, "outer_planes_before_relaxing": "Ag, Ag at 2.0 Å", "note": "The lattice lengths are the unstrained crystal's, and the bare levels the strained film's.", "bare_work_function_eV": 4.3}, "fit": "10 cells of Ag(100) on 2 of PdS(001), with [021] along [110], in 83.1 Å² and 172 atoms; the film is strained by −0.1% and −0.1% in the plane and +0.1% along its normal", "values": {"electron_barrier_eV": -0.07, "hole_barrier_eV": 0.95, "work_of_separation_J_per_m2": 1.65, "shortest_distance_across_A": 2.52, "interface_dipole_eV": -0.99}, "standard_errors": {"electron_barrier_eV": 0.2, "hole_barrier_eV": 0.2, "interface_dipole_eV": 0.2}, "definitions": {"electron_barrier_eV": "The substrate's conduction edge less the Fermi level.", "hole_barrier_eV": "The Fermi level less the substrate's valence edge.", "work_of_separation_J_per_m2": "The energy to part the interface into two relaxed slabs, with the film still strained.", "shortest_distance_across_A": "The shortest distance between an atom of the substrate and one of the film.", "interface_dipole_eV": "How far joining raises the film's levels against the substrate's, from where a common vacuum level puts them.", "standard_errors": "Rough allowances for tied endings, a field in a slab, charge in r²SCAN's bands or a semimetal's gap on the k-mesh. They aren't statistical, and leave out the method's own error."}, "search": ["the learned potential PET-MAD, with D3's dispersion, relaxed 32 placings, and has a work of separation of 1.76 J/m² for this one", "PdS(001) is made neutral by a partly filled outer plane, and ends, before relaxing and in 2 cells of its face, in Pd₃, Pd₂S₈ at 1.7 Å"], "other_endings": [], "bonding": "shortest distance across 2.52 Å (Ag–S, the film's atom first); contacts within 1.17 times their covalent radii and 0.7 Å of both atoms' shortest: Ag–S 8.4 per nm² at 2.52–2.89 Å, Ag–Pd 16.8 per nm² at 2.66–3.04 Å", "structure": {"cell_A": [[6.448, 6.448, 0.0], [-6.448, 6.448, 0.0], [0.0, 0.0, 48.0]], "symbols": "Pd Pd Pd S S S S Pd Pd S S S S Pd Pd Pd Pd Pd Pd S S S S Pd Pd S S S S Pd Pd Pd Pd Pd Pd S S S S Pd Pd S S S S Pd Pd Pd Pd Pd Pd S S S S Pd Pd S S S S Pd Pd Pd Pd Pd Pd S S S S Pd Pd S S S S Pd Pd Pd Pd Pd Pd S S S S Pd Pd S S S S Pd Pd Pd Pd Pd Pd S S S S Pd Pd S S S S Pd Pd Pd Ag Ag Ag Ag Ag Ag Ag Ag Ag Ag Ag Ag Ag Ag Ag Ag Ag Ag Ag Ag Ag Ag Ag Ag Ag Ag Ag Ag Ag Ag Ag Ag Ag Ag Ag Ag Ag Ag Ag Ag Ag Ag Ag Ag Ag Ag Ag Ag Ag Ag Ag Ag Ag Ag Ag Ag Ag Ag Ag Ag", "substrate_atoms": 112, "positions_from_the_learned_potential_A": [[3.25, 3.26, 7.55], [-2.42, 5.81, 7.19], [-3.04, 3.17, 7.6], [2.31, 5.37, 7.78], [-1.88, 7.77, 8.06], [-4.46, 5.19, 7.9], [4.33, 7.51, 7.88], [-0.01, 0.05, 8.01], [0.21, 6.35, 7.94], [1.32, 1.99, 8.16], [-1.2, 10.93, 8.16], [1.33, 8.43, 8.17], [-0.84, 4.19, 7.61], [0.03, 9.65, 9.69], [3.51, 4.94, 9.75], [-3.45, 8.02, 9.8], [0.0, 3.24, 9.6], [-3.1, 4.89, 9.78], [3.01, 7.95, 9.78], [-1.2, 10.89, 11.25], [1.19, 2.03, 11.23], [-1.25, 4.44, 11.18], [1.23, 8.42, 11.25], [-6.44, 6.45, 11.41], [-0.01, 6.42, 11.39], [-1.98, 7.68, 11.56], [1.99, 5.21, 11.52], [4.48, 7.67, 11.56], [-4.46, 5.21, 11.57], [3.22, 6.45, 13.05], [1.66, 3.43, 13.05], [-1.66, 9.47, 13.05], [-3.22, 6.45, 13.05], [1.66, 9.87, 13.05], [-1.66, 3.02, 13.05], [1.98, 5.2, 14.56], [-1.98, 7.69, 14.56], [-4.46, 5.2, 14.56], [4.46, 7.69, 14.56], [0.0, 0.0, 14.7], [0.0, 6.45, 14.7], [1.25, 1.98, 14.84], [-1.25, 10.91, 14.84], [1.25, 8.43, 14.84], [-1.25, 4.46, 14.84], [-0.0, 9.67, 16.36], [3.43, 4.79, 16.36], [-3.43, 8.11, 16.36], [0.0, 3.22, 16.36], [-3.02, 4.79, 16.36], [3.02, 8.11, 16.36], [-1.25, 10.91, 17.87], [1.25, 1.98, 17.87], [-1.25, 4.46, 17.87], [1.25, 8.43, 17.87], [0.0, 0.0, 18.01], [0.0, 6.45, 18.01], [-1.98, 7.69, 18.15], [1.98, 5.2, 18.15], [4.46, 7.69, 18.15], [-4.46, 5.2, 18.15], [3.22, 6.45, 19.67], [1.66, 3.43, 19.67], [-1.66, 9.47, 19.67], [-3.22, 6.45, 19.67], [1.66, 9.87, 19.67], [-1.66, 3.02, 19.67], [1.98, 5.2, 21.18], [-1.98, 7.69, 21.18], [-4.46, 5.2, 21.18], [4.46, 7.69, 21.18], [0.0, 0.0, 21.32], [0.0, 6.45, 21.32], [1.25, 1.98, 21.46], [-1.25, 10.91, 21.46], [1.25, 8.43, 21.46], [-1.25, 4.46, 21.46], [-0.0, 9.67, 22.97], [3.43, 4.79, 22.97], [-3.43, 8.11, 22.97], [0.0, 3.22, 22.97], [-3.02, 4.79, 22.97], [3.02, 8.11, 22.97], [-1.23, 10.89, 24.51], [1.25, 2.0, 24.48], [-1.24, 4.47, 24.46], [1.24, 8.45, 24.51], [-6.43, 6.44, 24.63], [-0.01, 6.46, 24.66], [-2.02, 7.67, 24.82], [2.0, 5.25, 24.75], [4.48, 7.66, 24.72], [-4.44, 5.22, 24.8], [3.25, 6.47, 26.27], [1.61, 3.49, 26.24], [-1.56, 9.43, 26.33], [-3.25, 6.45, 26.39], [1.51, 9.94, 26.32], [-1.62, 2.99, 26.19], [2.1, 5.32, 27.89], [-2.01, 7.68, 27.94], [-4.53, 5.22, 27.96], [4.42, 7.71, 27.84], [6.36, 6.45, 27.97], [0.06, 6.52, 27.89], [1.2, 1.98, 28.03], [-1.17, 10.81, 28.22], [1.1, 8.55, 28.17], [-1.46, 4.56, 27.85], [-3.23, 9.66, 28.6], [0.42, 3.98, 28.96], [3.18, 9.61, 28.58], [0.57, 10.7, 40.81], [-0.07, 12.64, 38.8], [0.57, 10.7, 36.75], [-0.08, 12.64, 34.72], [0.57, 10.71, 32.69], [-0.12, 12.63, 30.71], [3.15, 9.41, 40.81], [-3.94, 4.9, 38.8], [3.15, 9.41, 36.75], [-3.94, 4.9, 34.74], [3.11, 9.42, 32.69], [-3.99, 5.02, 30.58], [-0.72, 1.68, 40.81], [-1.36, 3.61, 38.8], [-0.72, 1.68, 36.75], [-1.36, 3.62, 34.7], [-0.75, 1.66, 32.7], [-1.48, 3.6, 30.78], [-0.72, 8.13, 40.81], [-1.36, 10.06, 38.8], [-0.72, 8.12, 36.75], [-1.36, 10.07, 34.72], [-0.7, 8.14, 32.66], [-1.3, 10.07, 30.64], [1.86, 6.84, 40.81], [1.22, 8.77, 38.8], [1.86, 6.84, 36.75], [1.21, 8.77, 34.73], [1.89, 6.86, 32.66], [1.24, 8.8, 30.64], [4.44, 5.55, 40.81], [3.8, 7.48, 38.8], [4.44, 5.55, 36.75], [3.79, 7.48, 34.73], [4.42, 5.56, 32.67], [3.81, 7.48, 30.5], [-2.01, 5.55, 40.81], [-2.65, 7.48, 38.8], [-2.0, 5.55, 36.75], [-2.64, 7.49, 34.73], [-2.03, 5.59, 32.67], [-2.59, 7.5, 30.53], [0.57, 4.26, 40.81], [-0.07, 6.19, 38.8], [0.57, 4.26, 36.75], [-0.06, 6.19, 34.7], [0.58, 4.24, 32.66], [-0.07, 6.2, 30.68], [-3.3, 9.41, 40.81], [2.51, 4.9, 38.8], [-3.29, 9.41, 36.75], [2.5, 4.9, 34.71], [-3.26, 9.4, 32.66], [2.52, 4.96, 30.67], [-4.59, 6.84, 40.81], [1.22, 2.32, 38.8], [-4.58, 6.84, 36.75], [1.22, 2.32, 34.7], [-4.56, 6.81, 32.7], [1.26, 2.18, 30.75]], "relaxed_positions_A": [[3.25, 3.26, 7.55], [-2.42, 5.81, 7.19], [-3.04, 3.17, 7.6], [2.31, 5.37, 7.78], [-1.88, 7.77, 8.06], [-4.46, 5.19, 7.9], [4.33, 7.51, 7.88], [-0.01, 0.05, 8.01], [0.21, 6.35, 7.94], [1.32, 1.99, 8.16], [-1.2, 10.93, 8.16], [1.33, 8.43, 8.17], [-0.84, 4.19, 7.61], [0.03, 9.65, 9.69], [3.51, 4.94, 9.75], [-3.45, 8.02, 9.8], [0.0, 3.24, 9.6], [-3.1, 4.89, 9.78], [3.01, 7.95, 9.78], [-1.2, 10.89, 11.25], [1.19, 2.03, 11.23], [-1.25, 4.44, 11.18], [1.23, 8.42, 11.25], [-6.44, 6.45, 11.41], [-0.01, 6.42, 11.39], [-1.98, 7.68, 11.56], [1.99, 5.21, 11.52], [4.48, 7.67, 11.56], [-4.46, 5.21, 11.57], [3.22, 6.45, 13.05], [1.66, 3.43, 13.05], [-1.66, 9.47, 13.05], [-3.22, 6.45, 13.05], [1.66, 9.87, 13.05], [-1.66, 3.02, 13.05], [1.98, 5.2, 14.56], [-1.98, 7.69, 14.56], [-4.46, 5.2, 14.56], [4.46, 7.69, 14.56], [0.0, 0.0, 14.7], [0.0, 6.45, 14.7], [1.25, 1.98, 14.84], [-1.25, 10.91, 14.84], [1.25, 8.43, 14.84], [-1.25, 4.46, 14.84], [0.0, 9.67, 16.36], [3.43, 4.79, 16.36], [-3.43, 8.11, 16.36], [0.0, 3.22, 16.36], [-3.02, 4.79, 16.36], [3.02, 8.11, 16.36], [-1.25, 10.91, 17.87], [1.25, 1.98, 17.87], [-1.25, 4.46, 17.87], [1.25, 8.43, 17.87], [0.0, 0.0, 18.01], [0.0, 6.45, 18.01], [-1.98, 7.69, 18.15], [1.98, 5.2, 18.15], [4.46, 7.69, 18.15], [-4.46, 5.2, 18.15], [3.22, 6.45, 19.67], [1.66, 3.43, 19.67], [-1.66, 9.47, 19.67], [-3.22, 6.45, 19.67], [1.66, 9.87, 19.67], [-1.66, 3.02, 19.67], [1.98, 5.2, 21.18], [-1.98, 7.69, 21.18], [-4.46, 5.2, 21.18], [4.46, 7.69, 21.18], [0.0, 0.0, 21.32], [0.0, 6.45, 21.32], [1.25, 1.98, 21.46], [-1.25, 10.91, 21.46], [1.25, 8.43, 21.46], [-1.25, 4.46, 21.46], [0.0, 9.67, 22.97], [3.43, 4.79, 22.97], [-3.43, 8.11, 22.97], [0.0, 3.22, 22.97], [-3.02, 4.79, 22.97], [3.02, 8.11, 22.97], [-1.24, 10.89, 24.51], [1.24, 1.99, 24.48], [-1.24, 4.47, 24.47], [1.24, 8.45, 24.51], [-6.43, 6.44, 24.63], [-0.01, 6.46, 24.64], [-2.01, 7.67, 24.81], [2.0, 5.25, 24.74], [4.48, 7.68, 24.72], [-4.45, 5.22, 24.8], [3.26, 6.47, 26.25], [1.59, 3.49, 26.23], [-1.55, 9.42, 26.32], [-3.24, 6.44, 26.37], [1.51, 9.94, 26.31], [-1.59, 2.99, 26.23], [2.09, 5.29, 27.84], [-1.99, 7.67, 27.91], [-4.53, 5.21, 27.92], [4.43, 7.68, 27.85], [6.37, 6.43, 27.92], [0.06, 6.48, 27.88], [1.2, 1.96, 27.99], [-1.19, 10.8, 28.2], [1.08, 8.54, 28.15], [-1.48, 4.54, 27.92], [-3.26, 9.64, 28.61], [0.45, 3.97, 28.99], [3.16, 9.56, 28.59], [0.57, 10.71, 40.92], [-0.08, 12.64, 38.91], [0.57, 10.71, 36.86], [-0.08, 12.64, 34.78], [0.56, 10.72, 32.69], [-0.12, 12.64, 30.68], [3.15, 9.42, 40.92], [-3.95, 4.91, 38.91], [3.15, 9.42, 36.86], [-3.94, 4.9, 34.79], [3.1, 9.43, 32.7], [-4.0, 5.02, 30.56], [-0.72, 1.68, 40.92], [-1.37, 3.62, 38.91], [-0.72, 1.68, 36.86], [-1.36, 3.62, 34.75], [-0.75, 1.67, 32.7], [-1.49, 3.6, 30.77], [-0.72, 8.13, 40.92], [-1.37, 10.06, 38.91], [-0.72, 8.13, 36.86], [-1.37, 10.07, 34.77], [-0.7, 8.14, 32.67], [-1.32, 10.07, 30.65], [1.86, 6.84, 40.92], [1.21, 8.77, 38.91], [1.86, 6.84, 36.86], [1.21, 8.77, 34.78], [1.88, 6.86, 32.67], [1.23, 8.81, 30.65], [4.43, 5.55, 40.92], [3.79, 7.48, 38.91], [4.44, 5.55, 36.86], [3.79, 7.49, 34.78], [4.42, 5.57, 32.68], [3.79, 7.48, 30.51], [-2.01, 5.55, 40.92], [-2.66, 7.48, 38.91], [-2.01, 5.55, 36.86], [-2.64, 7.49, 34.78], [-2.03, 5.59, 32.67], [-2.58, 7.5, 30.52], [0.57, 4.26, 40.92], [-0.08, 6.2, 38.91], [0.57, 4.26, 36.86], [-0.07, 6.19, 34.76], [0.58, 4.24, 32.66], [-0.06, 6.19, 30.67], [-3.3, 9.42, 40.92], [2.5, 4.91, 38.91], [-3.3, 9.42, 36.86], [2.5, 4.9, 34.76], [-3.26, 9.41, 32.68], [2.53, 4.94, 30.67], [-4.59, 6.84, 40.92], [1.21, 2.33, 38.91], [-4.59, 6.84, 36.86], [1.22, 2.33, 34.76], [-4.56, 6.8, 32.71], [1.29, 2.17, 30.75]], "largest_force_eV_per_A": 0.012}, "notes_on_the_results": {"warnings": ["Alone, the slab of PdS has states deep in its gap, as a face that isn't fully reconstructed does. Its bare levels, the dipole and the work may therefore be far from a real surface's, and so may the line-up where the crystals hardly bond.", "The Fermi level has reached r²SCAN's own conduction band, whose carriers hold it back, so the barriers are less sure. The edges are read just behind the relaxed atoms.", "A negative barrier's size isn't reliable, since the edges were corrected after the charge had settled, and the k-mesh misses the band's extremum. It means that there is little or no barrier, and that the other is about the gap.", "The joined cell has rearranged, moving an atom of Pd in PdS by 1.8 Å, and another search could end elsewhere.", "Alone, the slab of PdS has rearranged, moving an atom of Pd by 2.1 Å, much as in the joined cell. Its bare levels are that slab's, and the work is measured against it."]}, "run_times": ["structure search with the learned potential PET-MAD and D3 (172 atoms): 429 s on 16 vCPUs (AMD EPYC).", "r²SCAN+rVV10 potentials and edges of a bulk crystal in our DFT code (16 atoms): 8 s on 16 vCPUs (Intel Xeon).", "HSE06 band edges of a bulk crystal in our DFT code (16 atoms): 10 s on 16 vCPUs (AMD EPYC).", "r²SCAN+rVV10 relaxation of a slab in our DFT code, 3 runs (60 to 172 atoms): 62 to 707 s each on 16 vCPUs (Intel Xeon).", "r²SCAN+rVV10 single point of a slab in our DFT code (172 atoms): 348 s on 60 vCPUs (Intel Xeon).", "r²SCAN+rVV10 single point of a slab in our DFT code, 2 runs (60 to 112 atoms): 65 to 222 s each on 16 vCPUs (Intel Xeon)."]}